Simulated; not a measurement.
{"reaction": "MoOF4 + Si2H6 → Mo(SiH3O)(SiH3)F4", "what": "Addition in the gas: the Si–SiH3 bond of Si2H6 adds across Mo=O, with SiH3 going to Mo.", "about": "One reaction of two uncharged molecules in the gas. The first is a precursor for atomic layer or chemical vapour deposition, a fragment of one or the product of its earlier exchanges, and the other a co-reactant, etchant, by-product or radical that it may meet. Such reactions run where doses overlap, and are only analogues of those on a surface. The reaction was listed by rule, so the same pair may react faster in another way, and its molecules may never have been made. Each is taken as a monomer, though some, such as BH3 and many of Al's, dimerise. Formulas show which atoms are joined, and no multiple bonds.", "method": {"program": "PySCF 2.15.1, in Gaussian basis sets with density fitting. Elements beyond Kr have scalar-relativistic core potentials, and lighter ones no relativity.", "search": "The learned potential OrbMol-v2 searched each molecule's shapes, conformers and spins. It sought the path from random guesses with the bonds half made, and by drawing the free molecules together, and followed each saddle down on both sides. Isomers of one complex are taken to interconvert freely.", "structures": "The lowest few forms of each molecule and the lowest path's saddles were relaxed in ωB97X-D3(BJ), in def2-TZVP with def2-SVP on C and H. So were that path's intermediates, and the reactants' complex and the deepest one where the potential binds them by over 34 kJ/mol, in one whole spin. That functional also gave the harmonic vibrations (by finite differences), the dipoles, the Mayer bond orders and the Hirshfeld charges, whose free atoms are spherical, spin-restricted Hartree–Fock ones."}, "no_result": "No minimum was found in which Mo(SiH3O)(SiH3)F4 stays as it's written. In ωB97X-D3(BJ) the lowest of its 3 starts relaxed to a form in which a new F–Si bond has formed. So no path was sought.", "run_times": ["search over shapes, conformers and spins, with the learned potential OrbMol-v2, 3 runs (6 to 14 atoms): 16 to 51 s each on 4 vCPUs (AMD EPYC, Intel Xeon).", "ωB97X-D3(BJ) relaxations and vibrations, and single points in four functionals, in PySCF (6 atoms): 175 s on 8 vCPUs (AMD EPYC).", "ωB97X-D3(BJ) relaxations and vibrations, and single points in four functionals, in PySCF (8 atoms): 60 s on 4 vCPUs (AMD EPYC).", "ωB97X-D3(BJ) relaxations and vibrations, and single points in four functionals, in PySCF (14 atoms): 900 s on 16 vCPUs (Intel Xeon)."]}